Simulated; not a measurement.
{"series": "Ordered monolayers: R = undecyl; bare rutile SnO₂(110); 2.33 molecules per nm²", "what_changes": "the head", "about": "These values are gathered from the members' own records, and the series may have further members that aren't given here. A pair of members is compared in the methods that have both. The methods disagree on it if two put it in opposite orders, each by more than any stated margin, and it's otherwise too close to tell if one is within that margin. Signs are counted likewise. A percentage is null where the mean size is within the margin. Agreement between methods doesn't show that they're right.", "quantities": [{"quantity": "the energy of the equation, per molecule, in eV", "methods_and_checks": ["Plane-wave PAW DFT in VASP 6.6.1, at 0 K with no vibrations. rev-vdW-DF2 relaxed the structures, and r²SCAN+rVV10, optB88-vdW and BEEF-vdW are single points on those. These calculations missed our marks against measured monolayers, as their changes of work function are off by 69 to 87%, mostly too negative, and their energies are unchecked. A second, harder search of 55 random layers found a packing over 0.1 eV lower for 3 of them, by up to 0.3 eV (16%). It moved their changes of work function, which depend strongly on the packing, by about 0.14 eV (12%) on average, and by up to 1.6 eV."], "members": [{"member": "R–COOH → RCOO* + H*", "rev-vdW-DF2": -3.29, "r²SCAN+rVV10": -3.72, "optB88-vdW": -3.74, "BEEF-vdW": -2.91}, {"member": "R–PO(OH)₂ → RPO₃H* + H*", "note": "Protons moved as it relaxed. In each cell the molecules have given 2 to the face, where by the equation they give 1. The values are of the relaxed structure.", "rev-vdW-DF2": -4.45, "r²SCAN+rVV10": -5.03, "optB88-vdW": -4.91, "BEEF-vdW": -3.76}, {"member": "R–SH → RS* + H*", "rev-vdW-DF2": -2.78, "r²SCAN+rVV10": -3.04, "optB88-vdW": -3.19, "BEEF-vdW": -2.25}], "agreement": {"margin": 0.1, "all methods": {"on_each_member's_sign": {"agree": 3, "disagree": 0}, "on_each_pair's_order": {"agree": 3, "disagree": 0}}, "r²SCAN+rVV10 against rev-vdW-DF2": {"on_each_member's_sign": {"agree": 3, "disagree": 0}, "on_each_pair's_order": {"agree": 3, "disagree": 0}, "mean_difference": -0.423, "mean_absolute_difference_as_percent_of_the_mean_size": 12.1, "mean_absolute_difference_in_changes_between_members_as_percent_of_their_mean_size": 19.2}, "optB88-vdW against rev-vdW-DF2": {"on_each_member's_sign": {"agree": 3, "disagree": 0}, "on_each_pair's_order": {"agree": 3, "disagree": 0}, "mean_difference": -0.44, "mean_absolute_difference_as_percent_of_the_mean_size": 12.5, "mean_absolute_difference_in_changes_between_members_as_percent_of_their_mean_size": 3.0}, "BEEF-vdW against rev-vdW-DF2": {"on_each_member's_sign": {"agree": 3, "disagree": 0}, "on_each_pair's_order": {"agree": 3, "disagree": 0}, "mean_difference": 0.533, "mean_absolute_difference_as_percent_of_the_mean_size": 15.2, "mean_absolute_difference_in_changes_between_members_as_percent_of_their_mean_size": 18.6}}}, {"quantity": "the change of work function, in eV", "methods_and_checks": ["Plane-wave PAW DFT in VASP 6.6.1, at 0 K with no vibrations. rev-vdW-DF2 relaxed the structures, and r²SCAN+rVV10, optB88-vdW and BEEF-vdW are single points on those. These calculations missed our marks against measured monolayers, as their changes of work function are off by 69 to 87%, mostly too negative, and their energies are unchecked. A second, harder search of 55 random layers found a packing over 0.1 eV lower for 3 of them, by up to 0.3 eV (16%). It moved their changes of work function, which depend strongly on the packing, by about 0.14 eV (12%) on average, and by up to 1.6 eV."], "members": [{"member": "R–COOH → RCOO* + H*", "rev-vdW-DF2": -1.98, "r²SCAN+rVV10": -2.05, "optB88-vdW": -1.97, "BEEF-vdW": -1.92}, {"member": "R–PO(OH)₂ → RPO₃H* + H*", "note": "Protons moved as it relaxed. In each cell the molecules have given 2 to the face, where by the equation they give 1. The values are of the relaxed structure.", "rev-vdW-DF2": -1.21, "r²SCAN+rVV10": -1.24, "optB88-vdW": -1.2, "BEEF-vdW": -1.12}, {"member": "R–SH → RS* + H*", "rev-vdW-DF2": -1.16, "r²SCAN+rVV10": -1.15, "optB88-vdW": -1.15, "BEEF-vdW": -1.1}], "agreement": {"margin": 0.3, "all methods": {"on_each_member's_sign": {"agree": 3, "disagree": 0}, "on_each_pair's_order": {"agree": 2, "disagree": 0, "too_close_to_tell": 1}}, "r²SCAN+rVV10 against rev-vdW-DF2": {"on_each_member's_sign": {"agree": 3, "disagree": 0}, "on_each_pair's_order": {"agree": 2, "disagree": 0, "too_close_to_tell": 1}, "mean_difference": -0.03, "mean_absolute_difference_as_percent_of_the_mean_size": 2.5, "mean_absolute_difference_in_changes_between_members_as_percent_of_their_mean_size": 9.8}, "optB88-vdW against rev-vdW-DF2": {"on_each_member's_sign": {"agree": 3, "disagree": 0}, "on_each_pair's_order": {"agree": 2, "disagree": 0, "too_close_to_tell": 1}, "mean_difference": 0.01, "mean_absolute_difference_as_percent_of_the_mean_size": 0.7, "mean_absolute_difference_in_changes_between_members_as_percent_of_their_mean_size": 0.0}, "BEEF-vdW against rev-vdW-DF2": {"on_each_member's_sign": {"agree": 3, "disagree": 0}, "on_each_pair's_order": {"agree": 2, "disagree": 0, "too_close_to_tell": 1}, "mean_difference": 0.07, "mean_absolute_difference_as_percent_of_the_mean_size": 4.8, "mean_absolute_difference_in_changes_between_members_as_percent_of_their_mean_size": 3.7}}}]}